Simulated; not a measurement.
{"material": "P6₃/mmc WSe₂(0001) on Cm AlGa₃N₄(010) [wurtzite (11-20)]", "family": "junctions of semiconductors and insulators", "design": {"substrate": "AlGa3N4", "film": "WSe2", "fit": 1}, "method": "One abrupt interface between two stoichiometric slabs in vacuum, at 0 K, with the film strained to the substrate. Indices are on the axes of each space group's standard setting. Each crystal was relaxed beforehand in r²SCAN+rVV10 in VASP. The learned potential PET-MAD ranked its faces and endings, and with D3 chose the arrangement, and but for magnetic metals and some other magnets set the film's thinning and inner displacements and each slab's far face, which DFT holds as they are. r²SCAN+rVV10 in our DFT code (PAW, 480 eV, dipole correction) relaxed up to 6 Å on each side of the interface, and the same atoms of each slab alone, for up to three pairs of endings. The values are those of the pair with the highest work of separation less the cost of its two cuts, which is the potential's less what the bare slabs gain in DFT. Band edges are those of the unstrained bulk crystals in HSE06, plus any spin–orbit shift from r²SCAN in VASP, lined up by the atoms' potentials in each slab's middle, and followed to the interface along any field there.", "check_against_measurements": {"summary": "The valence offsets were compared with published measurements on 103 pairs, whatever face was measured, and the conduction offsets on 40, many of them derived from measured gaps. They were 0.91 and 0.93 eV off (root mean square). Half of the valence offsets were within 0.38 eV, but 19 missed by over 1 eV, and the worst by 3.9 eV. Sorted afterwards, those with a face that is said to be made neutral by a partly filled plane, or with a warning of a field, did no better than predicting no change, and those with a gap of over 6 eV were about 1.2 eV off. The work and the dipole are unchecked. About a fifth of the library was added after this comparison: most of its magnets, ordered alloys and semimetals, every crystal of over 24 atoms, and those with Pr, Nd or a noble gas.", "properties": {"valence offset": {"bar": "missed, with a mean error in a change of 0.92 eV, against a bar of 0.35 and 1.76 for predicting no change", "least_change_taken_as_resolved": "0.95 eV"}, "conduction offset": {"bar": "missed, with a mean error in a change of 0.70 eV, against a bar of 0.35 and 1.42 for predicting no change", "least_change_taken_as_resolved": "0.95 eV"}}}, "known_limit": "Our DFT code often warns that a k-mesh, which is shifted off Γ, lacks the crystal's symmetry. For 107 bulk crystals with that warning, the HSE06 gaps were within 0.1 eV of VASP's. Its effect on the slabs is untested.", "warnings": ["AlGa₃N₄ is a small ordered cell, which stands for a crystal whose mixed atoms are usually disordered. Its gap and band edges may differ from a random one's by a few tenths of an eV.", "Nothing tests how far the two crystals would react in time, or whether this interface could be grown. Other faces, endings or oxygen contents can give very different values."], "caution": "Some of these results are doubtful; see the notes after them.", "substrate": {"formula": "AlGa3N4", "space_group": "Cm", "lattice_lengths_A": [11.642, 3.161, 5.475], "face": "(010)", "cells_in_the_ending": 1, "outer_planes_before_relaxing": "AlGa₃N₄, AlGa₃N₄ at 1.6 Å", "on_the_relaxed_bare_face": "each element's outermost atom lies at a depth of 0.0 Å for N, 0.2 Å for Ga and 0.3 Å for Al", "hse06_gap_eV": 3.73, "r2scan_rvv10_gap_without_spin_orbit_coupling_eV": 2.87, "spin_orbit_coupling_included": true, "bare_ionisation_energy_eV": 6.68, "bare_electron_affinity_eV": 2.95}, "film": {"formula": "WSe2", "space_group": "P6_3/mmc", "lattice_lengths_A": [3.299, 3.299, 13.083], "face": "(0001)", "cells_in_the_ending": 1, "outer_planes_before_relaxing": "Se, W at 1.7 Å", "on_the_relaxed_bare_face": "each element's outermost atom lies at a depth of 0.0 Å for Se and 1.7 Å for W", "note": "The lattice lengths are the unstrained crystal's, and the bare levels the strained film's.", "hse06_gap_eV": 1.42, "r2scan_rvv10_gap_without_spin_orbit_coupling_eV": 1.12, "spin_orbit_coupling_included": true, "bare_ionisation_energy_eV": 5.09, "bare_electron_affinity_eV": 3.68}, "fit": "6 cells of WSe₂(0001) on 1 of AlGa₃N₄(010), with [1-100] along [001], in 56.3 Å² and 168 atoms; the film is strained by +3.8% and −4.2% in the plane and +0.6% along its normal", "values": {"valence_offset_eV": 1.27, "conduction_offset_eV": -1.05, "work_of_separation_J_per_m2": 0.38, "shortest_distance_across_A": 3.1, "interface_dipole_eV": -0.32, "alignment": "straddling (type I), with the lower conduction edge in WSe₂ and the higher valence edge in WSe₂"}, "standard_errors": {}, "definitions": {"valence_offset_eV": "The film's valence edge less the substrate's.", "conduction_offset_eV": "The film's conduction edge less the substrate's.", "work_of_separation_J_per_m2": "The energy to part the interface into two relaxed slabs, with the film still strained.", "shortest_distance_across_A": "The shortest distance between an atom of the substrate and one of the film.", "interface_dipole_eV": "How far joining raises the film's levels against the substrate's, from where a common vacuum level puts them."}, "search": ["the learned potential PET-MAD, with D3's dispersion, relaxed 32 placings, and has a work of separation of 0.44 J/m² for this one", "AlGa₃N₄ ends, before relaxing and in one cell of its face, in AlGa₃N₄, AlGa₃N₄ at 1.6 Å", "WSe₂ ends, before relaxing and in one cell of its face, in Se, W at 1.7 Å", "AlGa₃N₄'s indices are on its ordered cell's axes, and its (010) is the (11-20) face of its parent wurtzite"], "other_endings": [], "bonding": "shortest distance across 3.10 Å (Se–N, the film's atom first); contacts within 1.17 times their covalent radii and 0.7 Å of both atoms' shortest: none", "structure": {"cell_A": [[5.475, 0.0, 0.0], [0.001, 10.274, 0.0], [0.0, 0.0, 57.6]], "symbols": "Ga Ga Ga Al N N N N Ga Ga Ga Al N N N N Ga Ga Ga Al N N N N Ga Ga Ga Al N N N N Ga Ga Ga Al N N N N Ga Ga Ga Al N N N N Ga Ga Ga Al N N N N Ga Ga Ga Al N N N N Ga Ga Ga Al N N N N Ga Ga Ga Al N N N N Ga Ga Ga Al N N N N Ga Ga Ga Al N N N N Se W Se Se W Se Se W Se Se W Se Se W Se Se W Se Se W Se Se W Se Se W Se Se W Se Se W Se Se W Se Se W Se Se W Se Se W Se Se W Se Se W Se Se W Se Se W Se Se W Se Se W Se Se W Se Se W Se Se W Se", "substrate_atoms": 96, "positions_from_the_learned_potential_A": [[2.54, 5.03, 7.31], [1.08, 2.45, 7.33], [2.56, 10.17, 7.32], [1.09, 7.61, 7.35], [2.76, 3.22, 7.17], [0.88, 0.65, 7.06], [2.71, 8.36, 7.12], [0.9, 5.85, 7.11], [5.45, 0.0, 8.63], [3.67, 7.72, 8.64], [5.46, 5.15, 8.63], [3.66, 2.59, 8.66], [0.04, 8.32, 8.7], [3.65, 5.78, 8.67], [5.44, 3.2, 8.68], [3.65, 0.69, 8.67], [2.73, 5.14, 10.28], [0.92, 2.58, 10.29], [2.74, 0.01, 10.29], [0.92, 7.72, 10.29], [2.78, 3.17, 10.27], [0.9, 0.63, 10.25], [2.71, 8.34, 10.27], [0.91, 5.81, 10.26], [5.48, 10.27, 11.85], [3.65, 7.72, 11.85], [0.01, 5.16, 11.85], [3.65, 2.59, 11.85], [0.04, 8.31, 11.85], [3.65, 5.77, 11.85], [5.44, 3.21, 11.85], [3.66, 0.69, 11.85], [2.74, 5.14, 13.43], [0.91, 2.58, 13.43], [2.75, 0.02, 13.43], [0.92, 7.72, 13.43], [2.78, 3.17, 13.43], [0.91, 0.64, 13.43], [2.7, 8.34, 13.43], [0.92, 5.83, 13.43], [5.48, 10.27, 15.01], [3.65, 7.72, 15.01], [0.01, 5.16, 15.01], [3.65, 2.59, 15.01], [0.04, 8.31, 15.01], [3.65, 5.77, 15.01], [5.44, 3.21, 15.01], [3.66, 0.69, 15.01], [2.74, 5.14, 16.59], [0.91, 2.58, 16.59], [2.75, 0.02, 16.59], [0.92, 7.72, 16.59], [2.78, 3.17, 16.59], [0.91, 0.64, 16.59], [2.7, 8.34, 16.59], [0.92, 5.83, 16.59], [5.48, 10.27, 18.17], [3.65, 7.72, 18.17], [0.01, 5.16, 18.17], [3.65, 2.59, 18.17], [0.04, 8.31, 18.17], [3.65, 5.77, 18.17], [5.44, 3.21, 18.17], [3.66, 0.69, 18.17], [2.74, 5.14, 19.75], [0.92, 2.59, 19.74], [2.75, 0.02, 19.75], [0.92, 7.72, 19.74], [2.78, 3.18, 19.75], [0.92, 0.64, 19.75], [2.7, 8.35, 19.74], [0.92, 5.82, 19.75], [5.47, 0.0, 21.3], [3.66, 7.73, 21.3], [0.0, 5.16, 21.31], [3.66, 2.58, 21.31], [0.05, 8.31, 21.31], [3.64, 5.78, 21.33], [5.45, 3.2, 21.33], [3.65, 0.68, 21.33], [2.72, 5.14, 22.93], [0.93, 2.59, 22.94], [2.73, 0.03, 22.95], [0.92, 7.73, 22.92], [2.77, 3.19, 22.9], [0.92, 0.65, 22.91], [2.69, 8.35, 22.92], [0.92, 5.84, 22.93], [5.28, 10.19, 24.28], [3.81, 7.58, 24.26], [5.34, 5.04, 24.31], [3.81, 2.52, 24.3], [5.47, 8.37, 24.4], [3.63, 5.77, 24.49], [5.46, 3.22, 24.47], [3.64, 0.75, 24.46], [0.05, 3.18, 50.54], [4.65, 1.47, 48.87], [0.05, 3.18, 47.21], [4.68, 1.47, 43.86], [0.08, 3.18, 42.2], [4.68, 1.47, 40.53], [0.08, 3.18, 37.28], [4.68, 1.47, 35.61], [0.08, 3.18, 33.94], [0.89, 1.5, 30.73], [1.76, 3.18, 29.03], [0.89, 1.43, 27.4], [0.05, 6.61, 50.54], [4.65, 4.89, 48.87], [0.05, 6.61, 47.21], [4.68, 4.89, 43.86], [0.08, 6.6, 42.2], [4.68, 4.89, 40.53], [0.08, 6.61, 37.28], [4.68, 4.89, 35.61], [0.08, 6.6, 33.94], [0.89, 4.87, 30.72], [1.77, 6.61, 29.11], [0.9, 4.93, 27.39], [2.79, 4.89, 50.54], [1.91, 3.18, 48.87], [2.79, 4.89, 47.21], [1.94, 3.18, 43.86], [2.82, 4.89, 42.2], [1.94, 3.18, 40.53], [2.82, 4.89, 37.28], [1.94, 3.18, 35.61], [2.82, 4.89, 33.94], [3.62, 3.18, 30.7], [4.51, 4.9, 29.06], [3.63, 3.17, 27.38], [0.05, 10.03, 50.54], [4.65, 8.32, 48.87], [0.05, 10.03, 47.21], [4.68, 8.32, 43.86], [0.08, 10.03, 42.2], [4.68, 8.32, 40.53], [0.08, 10.03, 37.28], [4.68, 8.32, 35.61], [0.08, 10.03, 33.94], [0.91, 8.32, 30.79], [1.78, 10.03, 29.11], [0.89, 8.32, 27.47], [2.79, 8.32, 50.54], [1.91, 6.61, 48.87], [2.79, 8.32, 47.21], [1.94, 6.6, 43.86], [2.82, 8.32, 42.2], [1.94, 6.6, 40.53], [2.82, 8.32, 37.28], [1.94, 6.61, 35.61], [2.82, 8.32, 33.94], [3.64, 6.58, 30.76], [4.52, 8.32, 29.14], [3.63, 6.65, 27.46], [2.79, 1.47, 50.54], [1.91, 10.03, 48.87], [2.79, 1.47, 47.21], [1.94, 10.03, 43.86], [2.82, 1.47, 42.2], [1.94, 10.03, 40.53], [2.82, 1.47, 37.28], [1.94, 10.03, 35.61], [2.82, 1.47, 33.94], [3.64, 10.06, 30.77], [4.51, 1.46, 29.06], [3.63, 9.99, 27.45]], "relaxed_positions_A": [[2.54, 5.03, 7.31], [1.08, 2.45, 7.33], [2.56, 10.17, 7.32], [1.09, 7.61, 7.35], [2.76, 3.22, 7.17], [0.88, 0.65, 7.06], [2.71, 8.36, 7.12], [0.9, 5.85, 7.11], [5.45, 0.0, 8.63], [3.67, 7.72, 8.64], [5.46, 5.15, 8.63], [3.66, 2.59, 8.66], [0.04, 8.32, 8.7], [3.65, 5.78, 8.67], [5.44, 3.2, 8.68], [3.65, 0.69, 8.67], [2.73, 5.14, 10.28], [0.92, 2.58, 10.29], [2.74, 0.01, 10.29], [0.92, 7.72, 10.29], [2.78, 3.17, 10.27], [0.9, 0.63, 10.25], [2.71, 8.34, 10.27], [0.91, 5.81, 10.26], [5.48, 10.27, 11.85], [3.65, 7.72, 11.85], [0.01, 5.16, 11.85], [3.65, 2.59, 11.85], [0.04, 8.31, 11.85], [3.65, 5.77, 11.85], [5.44, 3.21, 11.85], [3.66, 0.69, 11.85], [2.74, 5.14, 13.43], [0.91, 2.58, 13.43], [2.75, 0.02, 13.43], [0.92, 7.72, 13.43], [2.78, 3.17, 13.43], [0.91, 0.64, 13.43], [2.7, 8.34, 13.43], [0.92, 5.83, 13.43], [5.48, 10.27, 15.01], [3.65, 7.72, 15.01], [0.01, 5.16, 15.01], [3.65, 2.59, 15.01], [0.04, 8.31, 15.01], [3.65, 5.77, 15.01], [5.44, 3.21, 15.01], [3.66, 0.69, 15.01], [2.74, 5.14, 16.59], [0.91, 2.58, 16.59], [2.75, 0.02, 16.59], [0.92, 7.72, 16.59], [2.78, 3.17, 16.59], [0.91, 0.64, 16.59], [2.7, 8.34, 16.59], [0.92, 5.83, 16.59], [5.48, 10.27, 18.17], [3.65, 7.72, 18.17], [0.01, 5.16, 18.17], [3.65, 2.59, 18.17], [0.04, 8.31, 18.17], [3.65, 5.77, 18.17], [5.44, 3.21, 18.17], [3.66, 0.69, 18.17], [2.74, 5.14, 19.75], [0.91, 2.58, 19.75], [2.75, 0.02, 19.75], [0.92, 7.72, 19.74], [2.78, 3.18, 19.75], [0.92, 0.64, 19.75], [2.7, 8.35, 19.74], [0.92, 5.82, 19.75], [5.47, 0.0, 21.31], [3.66, 7.72, 21.31], [0.0, 5.16, 21.32], [3.66, 2.58, 21.31], [0.04, 8.31, 21.31], [3.64, 5.78, 21.33], [5.45, 3.21, 21.33], [3.65, 0.68, 21.33], [2.73, 5.14, 22.94], [0.93, 2.59, 22.95], [2.73, 0.03, 22.96], [0.92, 7.73, 22.93], [2.78, 3.19, 22.9], [0.92, 0.65, 22.91], [2.69, 8.35, 22.91], [0.92, 5.84, 22.93], [5.29, 10.2, 24.29], [3.79, 7.59, 24.28], [5.34, 5.05, 24.32], [3.82, 2.52, 24.31], [5.46, 8.37, 24.4], [3.63, 5.77, 24.5], [5.47, 3.23, 24.47], [3.65, 0.75, 24.47], [0.15, 3.18, 50.68], [4.74, 1.47, 49.01], [0.14, 3.18, 47.35], [4.77, 1.47, 44.01], [0.18, 3.18, 42.34], [4.77, 1.47, 40.67], [0.18, 3.18, 37.42], [4.77, 1.47, 35.75], [0.18, 3.18, 34.09], [0.86, 1.5, 30.74], [1.74, 3.18, 29.04], [0.87, 1.42, 27.39], [0.15, 6.61, 50.68], [4.74, 4.9, 49.01], [0.14, 6.61, 47.35], [4.77, 4.89, 44.01], [0.18, 6.61, 42.34], [4.77, 4.89, 40.67], [0.18, 6.61, 37.42], [4.77, 4.89, 35.75], [0.18, 6.61, 34.09], [0.86, 4.87, 30.73], [1.75, 6.62, 29.13], [0.88, 4.94, 27.4], [2.88, 4.9, 50.68], [2.0, 3.18, 49.01], [2.88, 4.9, 47.35], [2.03, 3.18, 44.01], [2.92, 4.89, 42.34], [2.04, 3.18, 40.67], [2.92, 4.9, 37.42], [2.03, 3.18, 35.75], [2.92, 4.89, 34.09], [3.6, 3.18, 30.71], [4.49, 4.9, 29.06], [3.61, 3.17, 27.38], [0.15, 10.03, 50.68], [4.74, 8.32, 49.01], [0.14, 10.03, 47.35], [4.77, 8.32, 44.01], [0.18, 10.03, 42.34], [4.77, 8.32, 40.67], [0.18, 10.03, 37.42], [4.77, 8.32, 35.75], [0.18, 10.03, 34.09], [0.89, 8.32, 30.81], [1.76, 10.03, 29.13], [0.87, 8.32, 27.48], [2.88, 8.32, 50.68], [2.0, 6.61, 49.01], [2.88, 8.32, 47.35], [2.03, 6.61, 44.01], [2.92, 8.32, 42.34], [2.04, 6.61, 40.67], [2.92, 8.32, 37.42], [2.03, 6.61, 35.75], [2.92, 8.32, 34.09], [3.62, 6.58, 30.78], [4.5, 8.32, 29.16], [3.61, 6.66, 27.47], [2.88, 1.47, 50.68], [2.0, 10.03, 49.01], [2.88, 1.47, 47.35], [2.03, 10.03, 44.01], [2.92, 1.47, 42.34], [2.04, 10.03, 40.67], [2.92, 1.47, 37.42], [2.04, 10.03, 35.75], [2.92, 1.47, 34.09], [3.62, 10.06, 30.79], [4.49, 1.46, 29.06], [3.6, 9.98, 27.46]], "largest_force_eV_per_A": 0.018}, "notes_on_the_results": {"warnings": ["The joined cell has rearranged, moving an atom of Se in WSe₂ by 1.6 Å, and another search could end elsewhere.", "Alone, the slab of WSe₂ has rearranged, moving an atom of Se by 1.7 Å, much as in the joined cell. Its bare levels are that slab's, and the work is measured against it."]}, "run_times": ["structure search with the learned potential PET-MAD and D3 (168 atoms): 287 s on 16 vCPUs (Intel Xeon).", "r²SCAN+rVV10 potentials and edges of a bulk crystal in our DFT code, 2 runs (6 to 8 atoms): 6 to 8 s each on 16 vCPUs (AMD EPYC, Intel Xeon).", "HSE06 band edges of a bulk crystal in our DFT code, 2 runs (6 to 8 atoms): 14 to 15 s each on 16 vCPUs (AMD EPYC, Intel Xeon).", "r²SCAN+rVV10 relaxation of a slab in our DFT code, 3 runs (72 to 168 atoms): 78 to 645 s each on 16 vCPUs (AMD EPYC).", "r²SCAN+rVV10 single point of a slab in our DFT code, 3 runs (72 to 168 atoms): 35 to 302 s each on 16 vCPUs (AMD EPYC)."]}